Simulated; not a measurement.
{"property": "nucleation of a metal on a surface: a small cluster, flat against heaped", "metal": "Ru", "atoms": 2, "substrate": "bare WC(0001), ending in W", "series": ["Ru clusters on bare WC(0001), ending in W, by the number of atoms", "Clusters of 2 atoms on bare WC(0001), ending in W, by the metal", "Clusters of 2 Ru atoms, by the substrate"], "slab": "The slab was cut from the bulk crystal, with 7 atomic layers, and W outermost on both sides. The lowest 3 are held at the bulk's places. Its cell has 84 atoms.", "method": "Plane-wave PAW DFT, with a dipole correction, a 3×3 k-mesh and 0.15 eV of Gaussian smearing, from which the energies are extrapolated to none. r²SCAN+rVV10 (cutoff 450 eV) chose the structures. RPBE (420 eV) and PBEsol (420 eV) relaxed those again wherever they give a value, with no wider search. All are on r²SCAN+rVV10's lattice. In the DFT code each final energy had a search for lower electronic states with collinear spins, which doesn't try every magnetic order. There is no spin–orbit, zero-point or thermal term, and no vibrations were calculated. The free atom is in each method's lowest state, which needn't be the real atom's.", "search": "The learned potentials PET-MAD-S v1.6.0 and PET-OMat-S v1.0.0 (with D3) and a third one relaxed 350 random, grown and altered starts, and any that split or came within 4.3 Å of its periodic image was dropped. r²SCAN+rVV10 at 450 eV on a 2×2 k-mesh shifted off Γ began to relax 8 of their low structures, and went on with 1, of which 1 had the full settings. A potential also chose some of the relaxations' steps, but every structure here ends on DFT's own forces (at most 0.06 eV/Å, or 0.08 in the other relaxed methods).", "definitions": "A cluster is heaped if an atom sits on top of others, or stands over 1.2 Å above one and clearly further from the slab, so an upright one counts. Any other is called flat, and can be tilted, puckered or even three-dimensional. Either may be a saddle. One under which a bond of the slab has parted counts apart, as reacted. Reactions, alloying and defects weren't searched for. But for their difference, the energies are of the lower of flat and heaped, and a positive binding is a gain.", "known_errors": "This method missed our own marks against measurements. In r²SCAN+rVV10, dimers' binding on metals had a median error of 47% (0.09 eV; always guessing the measured median gives 34%), too strong in 6 of 14, with the right sign in 10 of 11 changes over 0.1 eV. Lone atoms' binding, nearly all on metals, had a median error of 26% (0.53 eV; always guessing the measured median gives 15%), too strong in 21 of 26, with the right sign in 48 of 62 changes over 0.1 eV. Whether the flat cluster of six is the lower gave the observed wetting in 50 of 59 pairs, and wrongly said 'wets' in 9 and 'does not wet' in 0, while guessing that metals alone are wetted gets 50. No nitride, silica or passivated face was among these. A search of twice the effort from another seed, on 25 random pairs of this sort, ended over 0.1 eV lower for 8 of 129 structures and as much higher for 1 (by at most 1.2 eV, or 11% of that one's binding against free atoms). It found 6 forms that the first hadn't, and missed 3. With a denser mesh (and a metal one layer thicker) or a wider sheet, the binding per atom of 12 clusters of four against free atoms moved by at most 0.09 eV (2%). Heaped less flat moved by at most 0.11 eV (10% of its mean size), but for one case whose new search missed the lowest heap, by 2.0 eV.", "energies_eV": {"binding per atom, against lone adatoms": {"r²SCAN+rVV10": 0.11, "RPBE": 0.07, "PBEsol": 0.11}, "binding of the last atom, against a lone adatom": {"r²SCAN+rVV10": 0.22, "RPBE": 0.15, "PBEsol": 0.21}, "energy per atom over the bulk metal": {"r²SCAN+rVV10": 0.59, "RPBE": 0.36, "PBEsol": 0.64}, "binding per atom, against free atoms": {"r²SCAN+rVV10": 6.08, "RPBE": 5.61, "PBEsol": 7.13}}, "agreement_on_the_sign": {"binding per atom, against lone adatoms": "all 3 methods agree"}, "forms_not_found": {"heaped": "The potentials' search gave no heaped structure, so DFT tried none."}, "structures_in_r²SCAN+rVV10": {"surface_cell_ang": [[10.07, 0.0], [-5.04, 8.72]], "flat": {"shape": "a line", "raised_atoms": 0, "distances_between_neighbours_ang": [2.9], "each_atom's_nearest_in_the_slab_ang": ["W 2.39, W 2.52, W 2.54", "W 2.39, W 2.52, W 2.53"], "heights_over_the_clean_slab's_highest_atom_but_H_ang": [1.84, 1.84], "largest_move_of_a_slab_atom_but_H_ang": 0.07, "bader_charge_e": -1.16, "atoms'_Hirshfeld_moments_muB": [0.0, 0.0], "moment_of_the_cell_muB": 0.0, "work_function_eV": 4.18, "binding_within_the_cluster_lifted_off_and_frozen_eV": 1.48, "binding_of_that_frozen_cluster_to_the_slab_eV": 10.68, "distance_to_its_periodic_image_ang": 7.7, "atoms_from_its_middle_ang": ["Ru -1.25 -0.72 0.00", "Ru 1.25 0.72 0.00"], "nearest_slab_atoms_ang": ["W -0.48 -2.11 -1.79", "W 2.07 -0.63 -1.79", "W 2.01 2.31 -1.81", "W -3.00 -0.58 -1.81", "W -0.51 0.89 -1.81", "C -1.33 -0.61 -3.20", "C 1.19 0.84 -3.20"]}}, "lone_adatom": {"binding_against_the_free_atom_eV": {"r²SCAN+rVV10": 5.97, "RPBE": 5.54, "PBEsol": 7.02}, "in_r²SCAN+rVV10": {"each_atom's_nearest_in_the_slab_ang": ["W 2.47, W 2.47, W 2.47"], "heights_over_the_clean_slab's_highest_atom_but_H_ang": [1.83], "largest_move_of_a_slab_atom_but_H_ang": 0.05, "bader_charge_e": -0.6, "atoms'_Hirshfeld_moments_muB": [0.7], "moment_of_the_cell_muB": 0.8, "work_function_eV": 4.53}}, "free_atom's_unpaired_electrons": {"r²SCAN+rVV10": 4.0, "RPBE": 4.0, "PBEsol": 4.0}, "bulk_metal_cohesive_energy_eV": {"r²SCAN+rVV10": 6.67, "RPBE": 5.98, "PBEsol": 7.77}, "clean_slab_in_r²SCAN+rVV10": {"work_function_eV": 5.18}, "run_times": ["relaxations with a learned potential, and not DFT, 5 runs (85 to 86 atoms): 1 to 14 s each on one shared H100.", "search for a cluster's structures on the learned potential PET-MAD-S v1.6.0, 2 runs (85 to 86 atoms): 133 to 250 s each on 8 vCPUs (AMD EPYC, Intel Xeon).", "search for a cluster's structures on the learned potential PET-OMat-S v1.0.0, 2 runs (85 to 86 atoms): 67 to 235 s each on 8 vCPUs (AMD EPYC, Intel Xeon).", "r²SCAN+rVV10 points of a first look at a cluster, in the DFT code, 6 runs (85 to 86 atoms): 169 to 1,276 s each on 8 vCPUs (AMD EPYC, Intel Xeon).", "r²SCAN+rVV10 points of a first look at a cluster (first steps chosen on PET-MAD-S v1.6.0, corrected to them), in the DFT code, 4 runs (85 to 86 atoms): 145 to 324 s each on 8 vCPUs (AMD EPYC, Intel Xeon).", "r²SCAN+rVV10 points of a first look at a cluster (first steps chosen on PET-OMat-S v1.0.0, corrected to them), in the DFT code, 2 runs (86 atoms): 532 to 613 s each on 8 vCPUs (AMD EPYC, Intel Xeon).", "r²SCAN+rVV10 points that relax a cluster, with the search for lower states (first steps chosen on PET-MAD-S v1.6.0, corrected to them), in the DFT code, 2 runs (85 to 86 atoms): 625 to 1,727 s each on 16 vCPUs (Intel Xeon).", "RPBE points that relax a cluster, with the search for lower states (first steps chosen on PET-MAD-S v1.6.0, corrected to them), in the DFT code, 2 runs (85 to 86 atoms): 314 to 367 s each on 16 vCPUs (AMD EPYC).", "PBEsol points that relax a cluster, with the search for lower states (first steps chosen on PET-MAD-S v1.6.0, corrected to them), in the DFT code, 2 runs (85 to 86 atoms): 341 to 421 s each on 16 vCPUs (Intel Xeon).", "r²SCAN+rVV10 single points of a cluster lifted off its slab, with the search for lower states, in the DFT code (2 atoms): 390 s on 8 vCPUs (Intel Xeon).", "r²SCAN+rVV10 relaxation of a clean slab (84 atoms): 321 s on 16 vCPUs (AMD EPYC).", "test of whether clusters break a slab's bonds, on the learned potential PET-MAD-S v1.6.0 (88 atoms): 277 s on 4 vCPUs (AMD EPYC).", "test of whether clusters break a slab's bonds, on the learned potential PET-OMat-S v1.0.0 (88 atoms): 221 s on 4 vCPUs (AMD EPYC).", "drawing of a cluster's random starts, 14 runs (85 to 90 atoms): 2 to 4 s each on 4 vCPUs (AMD EPYC).", "RPBE relaxation of a clean slab, 2 runs (84 atoms): 19 to 276 s each on 16 vCPUs (AMD EPYC).", "PBEsol relaxation of a clean slab, 2 runs (84 atoms): 14 to 209 s each on 16 vCPUs (AMD EPYC).", "r²SCAN+rVV10 single point of a clean slab, with the search for lower states, in the DFT code (84 atoms): 375 s on 16 vCPUs (AMD EPYC).", "r²SCAN+rVV10 states of a free atom in the DFT code (1 atoms): 40 s on 8 vCPUs (AMD EPYC).", "r²SCAN+rVV10 relaxation of a bulk metal in the DFT code (2 atoms): 12 s on 8 vCPUs (AMD EPYC).", "RPBE single point of a clean slab, with the search for lower states, in the DFT code (84 atoms): 190 s on 16 vCPUs (AMD EPYC).", "RPBE states of a free atom in the DFT code (1 atoms): 16 s on 8 vCPUs (AMD EPYC).", "RPBE relaxation of a bulk metal in the DFT code (2 atoms): 8 s on 8 vCPUs (AMD EPYC).", "PBEsol single point of a clean slab, with the search for lower states, in the DFT code (84 atoms): 194 s on 16 vCPUs (AMD EPYC).", "PBEsol states of a free atom in the DFT code (1 atoms): 14 s on 8 vCPUs (AMD EPYC).", "PBEsol relaxation of a bulk metal in the DFT code (2 atoms): 8 s on 8 vCPUs (AMD EPYC)."]}